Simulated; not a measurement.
{"formula": "In2S5", "space_group": "Cc", "property": "spontaneous polarisation and its reversal", "method": {"name": "r²SCAN+rVV10, with a search for a non-polar structure from which the Berry phase could be followed, at 0 K", "program": "The DFT code, with our own scripts for that search", "known_error": "In our tests on eight crystals a second program repeated the reference's energy within about 4 meV per atom, but those references all had sound paths to their crystals, and lay less than 200 meV per atom above them."}, "notes": ["The reference was relaxed with its symmetry held, and is given with its own axes, origin and order of sites.", "The search went on to far references, which take a large shear, or a shift of over 1.2 Å for some atom or 0.56 Å as a root mean square.", "Of five far references that were found, DFT was given only the two that a learned potential, PET-OMat, chose after relaxing each itself. No value here is the potential's.", "References were sought only in the crystal's primitive cell. An antipolar order that needs a larger cell wasn't tried, and could lie far lower, even below the crystal.", "The remaining notes are on the crystal's structure and ground state.", "The gap in r²SCAN+rVV10 is typically 20 to 30% too narrow, by our tests."], "caution": "Some of these results are doubtful; see the notes after them.", "structure": {"cell": {"a": 3.98, "b": 14.93, "c": 11.157, "beta": 94.26}, "sites": [["In", "4a", 0, 0.0127, 0], ["In", "4a", 0.0507, 0.3765, 0.7427], ["S", "4a", 0.0512, 0.0199, 0.2612], ["S", "4a", 0.1035, 0.3167, 0.1374], ["S", "4a", 0.3729, 0.3509, 0.9906], ["S", "4a", 0.4358, 0.2819, 0.2788], ["S", "4a", 0.4979, 0.1122, 1.0104]], "relaxed_in": "r²SCAN+rVV10", "starting_structure": "a guess, made by putting other elements into another crystal's structure, and relaxing or resizing it with learned potentials"}, "values": {"spontaneous_polarisation_μC_per_cm2": null, "switching_barrier_upper_bound_meV_per_atom": null, "polar_well_depth_upper_bound_meV_per_atom": null, "ideal_switching_field_upper_bound_MV_per_cm": null, "reference_energy_above_the_crystal_meV_per_atom": 122, "reference_structure": {"space_group": "C2/c", "cell": {"a": 3.783, "b": 16.435, "c": 11.033, "beta": 90.07}, "sites": [["In", "4a", 0, 0, 0], ["In", "4e", 0, 0.4233, 0.25], ["S", "4e", 0, 0.0246, 0.25], ["S", "8f", 0.0273, 0.392, 0.0312], ["S", "8f", 0.207, 0.2608, 0.6984]]}}, "ground_state": {"method": "r²SCAN+rVV10", "program": "dft", "energy_above_hull_meV_per_atom": 73, "magnetic_order": "none"}, "notes_on_the_results": {"notes": ["No polarisation or barrier is given. The reference is a non-polar structure halfway to the reversed crystal, but it has no gap, or one under 0.15 eV, in r²SCAN+rVV10 (whose gaps are usually too narrow). Each atom is taken straight to a nearby place of its kind in the reversed copy, so routes on which a group turns far, and most on which layers slide, aren't tried.", "With no path to it, a reference this high says little of how firmly the crystal is polar, and no depth is given for the polar well.", "A far one, in space group C2/c, lies 247 meV per atom above the crystal. It gives no polarisation, since it has no gap, or one under 0.15 eV, in r²SCAN+rVV10 (whose gaps are usually too narrow).", "The remaining notes are on the crystal's structure and ground state.", "The crystal's strongest bonds, judged by their lengths, formed layers before its relaxation, and now form a three-dimensional network.", "An estimate puts this formula's other structure higher. It rests on a stored DFT result in the DFT code's r²SCAN, shifted by a fit to the scale of the DFT code's r²SCAN+rVV10. Only the shift depends on a structure that a learned potential relaxed."]}, "run_times": {"this_property": ["r²SCAN+rVV10 relaxation, 8 runs (14 atoms): from 14 s (120 k-points, 8 steps) to 60 s (294 k-points, 7 steps) on 16 vCPUs, summing to 4.1 min.", "The learned potential PET-OMat, screening of polarisation-switching paths (14 atoms, 5 paths): 35 s on 4 vCPUs (AMD EPYC).", "r²SCAN+rVV10 single point (14 atoms, 288 k-points): 26 s on 16 vCPUs (Intel Xeon).", "Together these used 75 vCPU-minutes."]}}